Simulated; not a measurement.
{"material": "P4/mmm TiAl(101) on Fdd2 PtF₄(100)", "family": "metals on semiconductors and insulators", "design": {"substrate": "PtF4", "film": "TiAl", "fit": 1}, "method": "One abrupt interface between two stoichiometric slabs in vacuum, at 0 K, with the film strained to the substrate. Indices are on the axes of each space group's standard setting. Each crystal was relaxed beforehand in r²SCAN+rVV10 in VASP. The learned potential PET-MAD ranked its faces and endings, and with D3 chose the arrangement, and but for magnetic metals and some other magnets set the film's thinning and inner displacements and each slab's far face, which DFT holds as they are. r²SCAN+rVV10 in our DFT code (PAW, 480 eV, dipole correction) relaxed up to 6 Å on each side of the interface, and the same atoms of each slab alone, for up to three pairs of endings. The values are those of the pair with the highest work of separation less the cost of its two cuts, which is the potential's less what the bare slabs gain in DFT. Band edges are those of the unstrained bulk crystals in HSE06, plus any spin–orbit shift from r²SCAN in VASP, lined up by the atoms' potentials in each slab's middle, and followed to the interface along any field there.", "check_against_measurements": {"summary": "The barriers were compared with published measurements on 249 pairs, whatever face was measured and with a pair's two barriers related by its measured gap, and were 0.45 eV off for electrons and 0.53 for holes (root mean square), with the largest misses on wide gaps. Their differences between two substrates under one metal beat predicting none, though for electrons only narrowly without the gaps of over 5 eV, but those between two metals on one substrate didn't: they were 0.44 eV off against 0.38, though 70% of those measured at 0.2 eV or more had the right sign. The works were compared with those of 62 pairs, mostly from liquid drops on ceramics or glass and then raised by 28% (the median by which the solid metals' calculated surface energies exceed their liquids' measured surface tensions), and were 0.76 J/m² too high on average, most of all on nitrides, SiC and diamond, and their differences were worse than predicting none (1.04 against 0.54 J/m²). The dipole is unchecked. Where two metals' barriers were calculated to differ by 0.65 eV or more, the measured difference was typically a third of that, so a ranking of metals is the calculation's, and may not hold in real contacts. The 25 electron barriers that were calculated at 0.6 eV or less, with 1.5 eV or more for holes, were 0.5 eV too low on average. About a fifth of the library was added after this comparison: most of its magnets, ordered alloys and semimetals, every crystal of over 24 atoms, and those with Pr, Nd or a noble gas. Eleven electron barriers with those metals, seven of them Cr's, were then 0.77 eV off, or 0.43 without Cr on BN, which was 2.2 eV too low. Three more were stopped unfinished.", "properties": {"electron barrier": {"bar": "missed, with an error in a change of substrate of 0.63 eV, against a bar of 0.40 and 1.31 for predicting no change", "least_change_taken_as_resolved": "0.65 eV"}, "hole barrier": {"bar": "missed, with an error in a change of substrate of 0.80 eV, against a bar of 0.40 and 1.71 for predicting no change", "least_change_taken_as_resolved": "0.8 eV"}}, "failed": {"a barrier's change between two metals on one substrate": "an error of 0.44 eV, against a bar of 0.40 and 0.38 for predicting no change", "work of separation": "an error in a change of 1.04 J/m², against a bar of 0.45 and 0.54 for predicting no change"}}, "known_limit": "Against measurements of liquid metals on crystals with a gap, this method's works of separation did worse than predicting no change. They are those of ideal, clean faces, and can be many times the measured ones, above all on diamond, SiC and nitrides.", "warnings": ["Nothing tests how far the two crystals would react in time, or whether this interface could be grown. Other faces, endings or oxygen contents can give very different values."], "caution": "Some of these results are doubtful; see the notes after them.", "substrate": {"formula": "PtF4", "space_group": "Fdd2", "lattice_lengths_A": [9.236, 9.595, 5.534], "face": "(100)", "cells_in_the_ending": 1, "outer_planes_before_relaxing": "F₂, Pt at 1.2 Å, F₄ at 2.3 Å (the cut goes through a plane of F₄, and leaves it partly filled, with F₂)", "on_the_relaxed_bare_face": "each element's outermost atom lies at a depth of 0.0 Å for F and 1.4 Å for Pt", "hse06_gap_eV": 3.3, "r2scan_rvv10_gap_without_spin_orbit_coupling_eV": 1.82, "spin_orbit_coupling_included": true, "bare_ionisation_energy_eV": 11.74, "bare_electron_affinity_eV": 8.43}, "film": {"formula": "TiAl", "space_group": "P4/mmm", "lattice_lengths_A": [2.806, 2.806, 4.061], "face": "(101)", "cells_in_the_ending": 1, "outer_planes_before_relaxing": "TiAl, TiAl at 2.3 Å", "on_the_relaxed_bare_face": "each element's outermost atom lies at a depth of 0.0 Å for Al and 0.1 Å for Ti", "note": "The lattice lengths are the unstrained crystal's, and the bare levels the strained film's.", "bare_work_function_eV": 4.43}, "fit": "2 cells of TiAl(101) on 1 of PtF₄(100), with [11-1] along [001], in 26.5 Å² and 60 atoms; the film is strained by −1.4% and −2.8% in the plane and +0.9% along its normal", "values": {"electron_barrier_eV": 1.71, "hole_barrier_eV": 1.59, "work_of_separation_J_per_m2": 9.28, "shortest_distance_across_A": 1.76, "interface_dipole_eV": -5.72}, "standard_errors": {"electron_barrier_eV": 0.07, "hole_barrier_eV": 0.07, "interface_dipole_eV": 0.07}, "definitions": {"electron_barrier_eV": "The substrate's conduction edge less the Fermi level.", "hole_barrier_eV": "The Fermi level less the substrate's valence edge.", "work_of_separation_J_per_m2": "The energy to part the interface into two relaxed slabs, with the film still strained.", "shortest_distance_across_A": "The shortest distance between an atom of the substrate and one of the film.", "interface_dipole_eV": "How far joining raises the film's levels against the substrate's, from where a common vacuum level puts them.", "standard_errors": "Rough allowances for tied endings, a field in a slab, charge in r²SCAN's bands or a semimetal's gap on the k-mesh. They aren't statistical, and leave out the method's own error."}, "search": ["the learned potential PET-MAD, with D3's dispersion, relaxed 48 placings, and has a work of separation of 4.99 J/m² for this one", "PtF₄ ends, before relaxing and in one cell of its face, in F₂, Pt at 1.2 Å, F₄ at 2.3 Å (the cut goes through a plane of F₄, and leaves it partly filled, with F₂)", "TiAl ends, before relaxing and in one cell of its face, in TiAl, TiAl at 2.3 Å", "TiAl's (101) is (111) on the fcc-like axes that are often used for it"], "other_endings": [], "bonding": "shortest distance across 1.76 Å (Al–F, the film's atom first); contacts within 1.17 times their covalent radii and 0.7 Å of both atoms' shortest: Al–F 11.3 per nm² at 1.76–1.89 Å, Ti–F 26.4 per nm² at 1.79–2.27 Å, Ti–Pt 7.5 per nm² at 2.35–2.57 Å", "structure": {"cell_A": [[5.534, 0.0, 0.0], [2.767, 4.798, 0.0], [0.0, 0.0, 43.2]], "symbols": "F F Pt F F F F Pt F F F F Pt F F F F Pt F F F F Pt F F F F Pt F F F F Pt F F F F Pt F F Ti Al Ti Al Ti Al Ti Al Ti Al Ti Al Ti Al Ti Al Ti Al Ti Al", "substrate_atoms": 40, "positions_from_the_learned_potential_A": [[3.14, 0.11, 7.18], [1.68, 2.53, 7.46], [6.71, 3.96, 8.56], [5.57, 0.1, 8.26], [3.32, 0.69, 9.72], [2.09, 2.95, 10.02], [4.89, 3.02, 8.94], [3.94, 2.36, 10.58], [5.55, 1.65, 11.25], [2.77, 1.69, 12.1], [4.18, 4.07, 11.65], [6.86, 4.08, 12.02], [2.74, 0.0, 13.1], [4.01, 0.8, 14.24], [1.26, 0.81, 14.25], [5.41, 3.21, 14.27], [2.63, 3.2, 14.28], [6.89, 2.4, 15.41], [2.63, 1.6, 16.55], [5.41, 1.59, 16.55], [6.8, 3.98, 16.58], [4.01, 4.0, 16.58], [5.5, 0.0, 17.72], [1.25, 0.8, 18.86], [4.03, 0.81, 18.86], [2.65, 3.21, 18.89], [5.4, 3.2, 18.89], [4.12, 2.4, 20.03], [5.39, 1.62, 21.17], [2.68, 1.59, 21.2], [4.07, 4.02, 21.15], [6.82, 4.02, 21.27], [5.48, 4.78, 22.36], [3.88, 0.69, 23.69], [1.26, 0.76, 23.46], [5.39, 3.24, 23.51], [2.66, 3.14, 23.5], [1.44, 2.38, 24.86], [4.25, 2.41, 25.54], [0.09, 0.03, 25.54], [4.38, 0.89, 35.89], [1.63, 0.9, 36.02], [4.36, 4.07, 33.59], [2.98, 1.68, 33.61], [2.96, 0.07, 31.28], [4.35, 2.46, 31.28], [4.29, 0.83, 28.92], [1.56, 0.86, 28.99], [4.38, 4.1, 26.71], [2.94, 1.66, 26.6], [3.0, 3.29, 35.89], [5.78, 3.29, 36.02], [5.75, 1.68, 33.59], [7.13, 4.07, 33.61], [1.58, 2.46, 31.28], [0.2, 0.07, 31.28], [2.96, 3.26, 28.95], [5.71, 3.25, 28.99], [5.73, 1.67, 26.77], [7.09, 4.05, 26.6]], "relaxed_positions_A": [[3.14, 0.11, 7.18], [1.68, 2.53, 7.46], [6.71, 3.96, 8.56], [5.57, 0.1, 8.26], [3.32, 0.69, 9.72], [2.09, 2.95, 10.02], [4.89, 3.02, 8.94], [3.94, 2.36, 10.58], [5.55, 1.65, 11.25], [2.77, 1.69, 12.1], [4.18, 4.07, 11.65], [6.86, 4.08, 12.02], [2.74, 0.0, 13.1], [4.01, 0.8, 14.24], [1.26, 0.81, 14.25], [5.41, 3.21, 14.27], [2.63, 3.2, 14.28], [6.89, 2.4, 15.41], [2.63, 1.6, 16.55], [5.41, 1.59, 16.55], [6.8, 3.98, 16.58], [4.01, 4.0, 16.58], [5.5, 0.0, 17.72], [1.25, 0.8, 18.86], [4.03, 0.81, 18.86], [2.65, 3.21, 18.89], [5.4, 3.2, 18.89], [4.12, 2.4, 20.03], [5.3, 1.49, 21.19], [2.71, 1.57, 21.06], [4.09, 3.84, 21.4], [6.9, 3.6, 21.99], [5.46, 4.65, 22.59], [3.83, 1.13, 23.66], [1.3, 1.26, 23.1], [4.34, 5.63, 25.67], [2.77, 4.09, 24.32], [-0.16, 3.35, 25.03], [2.79, 3.0, 26.55], [-0.98, 0.59, 26.32], [2.56, -0.33, 36.56], [-0.19, -0.32, 36.69], [2.54, 2.86, 34.26], [1.16, 0.46, 34.28], [1.14, -1.15, 31.95], [2.53, 1.25, 31.95], [2.54, -0.42, 29.5], [-0.2, -0.33, 29.55], [2.8, 5.9, 24.35], [1.55, 0.72, 27.42], [1.18, 2.07, 36.56], [3.96, 2.08, 36.69], [3.93, 0.46, 34.26], [5.31, 2.86, 34.28], [-0.24, 1.25, 31.95], [-1.62, -1.15, 31.95], [1.07, 2.1, 29.55], [3.87, 2.02, 29.78], [4.55, 2.48, 27.31], [6.78, 3.73, 27.05]], "largest_force_eV_per_A": 0.029}, "notes_on_the_results": {"warnings": ["The slab of PtF₄ carries a field, by which its levels are put 0.44 eV higher at the interface than in its middle. The values are less sure for that.", "Alone, the slab of PtF₄ has states deep in its gap, as a face that isn't fully reconstructed does. Its bare levels, the dipole and the work may therefore be far from a real surface's, and so may the line-up where the crystals hardly bond.", "The joined cell has rearranged, moving an atom of F in PtF₄ by 3.4 Å and an atom of Ti in TiAl by 4.3 Å, and another search could end elsewhere.", "The crystals have begun to react or mix, and the values include that. These atoms have lost at least half of their shortest bonds to their own crystal, and are bonded to the other: 2 F of PtF₄ (from Pt to Ti), 3 F of PtF₄ (from Pt to Al), 1 Pt of PtF₄ (from F to Ti) and 1 Ti of TiAl (from Al to F).", "Alone, the slab of PtF₄ has rearranged, moving an atom of F by 2.2 Å. Its bare levels are that slab's, and the work is measured against it.", "In the joined cell, through much of the slab of PtF₄, some distances between neighbours have changed by about 0.4 Å beyond any strain, so it may no longer have the structure that is named."]}, "run_times": ["structure search with the learned potential PET-MAD and D3 (60 atoms): 226 s on 16 vCPUs (AMD EPYC).", "r²SCAN+rVV10 potentials and edges of a bulk crystal in our DFT code (10 atoms): 12 s on 16 vCPUs (AMD EPYC).", "HSE06 band edges of a bulk crystal in our DFT code (10 atoms): 19 s on 16 vCPUs (AMD EPYC).", "r²SCAN+rVV10 relaxation of a slab in our DFT code, 4 runs (20 to 60 atoms): 41 to 962 s each on 16 vCPUs (AMD EPYC, Intel Xeon).", "r²SCAN+rVV10 single point of a slab in our DFT code, 3 runs (20 to 60 atoms): 29 to 457 s each on 16 vCPUs (Intel Xeon)."]}